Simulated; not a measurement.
{"material": "P-3m1 PtSe₂(0001) on Pn-3m Ag₂O(110)", "family": "metals on semiconductors and insulators", "design": {"substrate": "Ag2O", "film": "PtSe2", "fit": 1}, "method": "One abrupt interface between two stoichiometric slabs in vacuum, at 0 K, with the film strained to the substrate. Each crystal was relaxed beforehand in r²SCAN+rVV10 in VASP. The learned potential PET-MAD ranked its faces and endings, and with D3 chose the arrangement, and but for a ferromagnet set the film's thinning and inner displacements and each slab's far face, which DFT holds as they are. r²SCAN+rVV10 in our DFT code (PAW, 480 eV, dipole correction) relaxed up to 6 Å on each side of the interface, and the same atoms of each slab alone, for up to three pairs of endings. The values are those of the pair with the highest work of separation less what its two cuts cost in the potential. Band edges are those of the unstrained bulk crystals in HSE06, plus any spin–orbit shift from r²SCAN in VASP, lined up by the atoms' potentials in each slab's middle, and followed to the interface along any field there.", "check_against_measurements": {"summary": "The barriers were compared with published measurements on 249 pairs, whatever face was measured and with a pair's two barriers related by its measured gap, and were 0.45 eV off for electrons and 0.53 for holes (root mean square), with the largest misses on wide gaps. Their differences between two substrates under one metal beat predicting none, though for electrons only narrowly without the gaps of over 5 eV, but those between two metals on one substrate didn't: they were 0.44 eV off against 0.38, though 70% of those measured at 0.2 eV or more had the right sign. The works were compared with those of 62 pairs, mostly from liquid drops on ceramics or glass and then raised by 28% (the median by which the solid metals' calculated surface energies exceed their liquids' measured surface tensions), and were 0.76 J/m² too high on average, most of all on nitrides, SiC and diamond, and their differences were worse than predicting none (1.04 against 0.54 J/m²). The dipole is unchecked. Where two metals' barriers were calculated to differ by 0.65 eV or more, the measured difference was typically a third of that, so a ranking of metals is the calculation's, and may not hold in real contacts. The 25 electron barriers that were calculated at 0.6 eV or less, with 1.5 eV or more for holes, were 0.5 eV too low on average. About a fifth of the library was added after this comparison: most of its magnets, ordered alloys and semimetals, every crystal of over 24 atoms, and those with Pr, Nd or a noble gas. Eleven electron barriers with those metals, seven of them Cr's, were then 0.77 eV off, or 0.43 without Cr on BN, which was 2.2 eV too low. Three more were stopped unfinished.", "properties": {"electron barrier": {"bar": "missed, with an error in a change of substrate of 0.63 eV, against a bar of 0.40 and 1.31 for predicting no change", "least_change_taken_as_resolved": "0.65 eV"}, "hole barrier": {"bar": "missed, with an error in a change of substrate of 0.80 eV, against a bar of 0.40 and 1.71 for predicting no change", "least_change_taken_as_resolved": "0.8 eV"}}, "failed": {"a barrier's change between two metals on one substrate": "an error of 0.44 eV, against a bar of 0.40 and 0.38 for predicting no change", "work of separation": "an error in a change of 1.04 J/m², against a bar of 0.45 and 0.54 for predicting no change"}}, "known_limit": "An outer plane is only partly filled on Ag₂O(110) (which keeps Ag of a plane of Ag₂). Such a face's bare levels may be far from a real surface's, and so may the line-up where the crystals hardly bond. Against measurements of liquid metals on crystals with a gap, this method's works of separation did worse than predicting no change. They are those of ideal, clean faces, and can be many times the measured ones, above all on diamond, SiC and nitrides.", "warnings": ["Nothing tests whether the two crystals would react, or whether this interface could be grown. Other faces, endings or oxygen contents can give very different values."], "caution": "Some of these results are doubtful; see the notes after them.", "substrate": {"formula": "Ag2O", "space_group": "Pn-3m", "lattice_lengths_A": [4.729, 4.729, 4.729], "face": "(110)", "cells_in_the_ending": 1, "outer_planes_before_relaxing": "Ag, Ag₂O₂ at 1.7 Å", "hse06_gap_eV": 1.03, "spin_orbit_coupling_included": true, "bare_ionisation_energy_eV": 5.49, "bare_electron_affinity_eV": 4.46}, "film": {"formula": "PtSe2", "space_group": "P-3m1", "lattice_lengths_A": [3.73, 3.73, 5.346], "face": "(0001)", "cells_in_the_ending": 1, "outer_planes_before_relaxing": "Se, Pt at 1.3 Å, Se at 2.6 Å", "bare_work_function_eV": 4.93}, "fit": "8 cells of PtSe₂(0001) on 3 of Ag₂O(110), with [1-100] along [1-10], in 94.9 Å² and 198 atoms; the film is strained by +3.5% and −4.9% in the plane and +1.7% along its normal", "values": {"electron_barrier_eV": 0.58, "hole_barrier_eV": 0.45, "work_of_separation_J_per_m2": 0.67, "shortest_distance_across_A": 2.53, "interface_dipole_eV": -0.11}, "standard_errors": {"electron_barrier_eV": 0.2, "hole_barrier_eV": 0.2}, "definitions": {"electron_barrier_eV": "The substrate's conduction edge less the Fermi level.", "hole_barrier_eV": "The Fermi level less the substrate's valence edge.", "work_of_separation_J_per_m2": "The energy to part the interface into two relaxed slabs, with the film still strained.", "shortest_distance_across_A": "The shortest distance between an atom of the substrate and one of the film.", "interface_dipole_eV": "How far joining raises the film's levels against the substrate's, from where a common vacuum level puts them.", "standard_errors": "Rough allowances for tied endings, a field in a slab or charge in r²SCAN's bands. They aren't statistical, and leave out the method's own error."}, "search": ["the learned potential PET-MAD, with D3's dispersion, relaxed 32 placings, and has a work of separation of 0.69 J/m² for this one", "Ag₂O ends, before relaxing and in one cell of its face, in Ag, Ag₂O₂ at 1.7 Å", "PtSe₂ ends, before relaxing and in one cell of its face, in Se, Pt at 1.3 Å, Se at 2.6 Å"], "other_endings": [], "bonding": "shortest distance across 2.53 Å (Se–Ag, the film's atom first); contacts within 1.17 times their covalent radii and 0.7 Å of both atoms' shortest: Se–Ag 7.4 per nm² at 2.53–3.04 Å, Pt–Ag 1.1 per nm² at 3.16 Å", "structure": {"cell_A": [[0.0, 6.687, 0.0], [-14.186, 0.0, 0.0], [0.0, 0.0, 50.4]], "symbols": "Ag Ag Ag O O Ag Ag Ag Ag O O Ag Ag Ag Ag O O Ag Ag Ag Ag O O Ag Ag Ag Ag O O Ag Ag Ag Ag O O Ag Ag Ag Ag O O Ag Ag Ag Ag O O Ag Ag Ag Ag O O Ag Ag Ag Ag O O Ag Ag Ag Ag O O Ag Ag Ag Ag O O Ag Ag Ag Ag O O Ag Ag Ag Ag O O Ag Ag Ag Ag O O Ag Ag Ag Ag O O Ag Ag Ag Ag O O Ag Ag Ag Ag O O Ag Ag Ag Ag O O Ag Ag Ag Ag O O Ag Ag Ag Ag O O Ag Se Pt Se Se Pt Se Se Pt Se Se Pt Se Se Pt Se Se Pt Se Se Pt Se Se Pt Se Se Pt Se Se Pt Se Se Pt Se Se Pt Se Se Pt Se Se Pt Se Se Pt Se Se Pt Se Se Pt Se Se Pt Se Se Pt Se Se Pt Se Se Pt Se Se Pt Se Se Pt Se Se Pt Se", "substrate_atoms": 126, "positions_from_the_learned_potential_A": [[-7.31, 0.01, 6.67], [-5.61, 1.83, 7.61], [-5.6, 4.88, 7.6], [-9.36, 0.02, 7.34], [-6.93, 3.36, 7.42], [-8.11, 3.36, 9.08], [-8.45, 0.01, 9.25], [-5.87, 5.02, 10.79], [-5.86, 1.69, 10.78], [-9.37, 3.36, 10.73], [-7.08, 0.01, 10.81], [-8.28, 0.0, 12.47], [-8.28, 3.34, 12.47], [-5.91, 1.67, 14.14], [-5.91, 5.02, 14.14], [-9.46, 0.0, 14.14], [-7.09, 3.34, 14.14], [-8.28, 3.34, 15.81], [-8.28, 0.0, 15.81], [-5.91, 5.02, 17.48], [-5.91, 1.67, 17.48], [-9.46, 3.34, 17.48], [-7.09, 0.0, 17.48], [-8.28, 0.0, 19.15], [-8.28, 3.34, 19.15], [-5.91, 1.67, 20.82], [-5.91, 5.02, 20.82], [-9.46, 0.0, 20.82], [-7.09, 3.34, 20.82], [-8.28, 3.34, 22.5], [-8.28, 0.0, 22.5], [-5.94, 5.01, 24.13], [-5.93, 1.68, 24.11], [-9.42, 3.41, 24.2], [-7.12, 0.01, 24.18], [-8.48, 0.16, 25.73], [-8.46, 3.42, 26.05], [-6.27, 1.76, 27.36], [-6.11, 4.89, 27.19], [-9.68, 0.28, 27.4], [-7.42, 3.41, 27.81], [-7.93, 6.34, 28.6], [-2.58, 0.01, 6.67], [-0.88, 1.83, 7.61], [-0.87, 4.88, 7.6], [-4.64, 0.02, 7.34], [-2.2, 3.36, 7.42], [-3.38, 3.36, 9.08], [-3.72, 0.01, 9.25], [-1.14, 5.02, 10.79], [-1.14, 1.69, 10.78], [-4.64, 3.36, 10.73], [-2.35, 0.01, 10.81], [-3.55, 0.0, 12.47], [-3.55, 3.34, 12.47], [-1.18, 1.67, 14.14], [-1.18, 5.02, 14.14], [-4.73, 0.0, 14.14], [-2.36, 3.34, 14.14], [-3.55, 3.34, 15.81], [-3.55, 0.0, 15.81], [-1.18, 5.02, 17.48], [-1.18, 1.67, 17.48], [-4.73, 3.34, 17.48], [-2.36, 0.0, 17.48], [-3.55, 0.0, 19.15], [-3.55, 3.34, 19.15], [-1.18, 1.67, 20.82], [-1.18, 5.02, 20.82], [-4.73, 0.0, 20.82], [-2.36, 3.34, 20.82], [-3.55, 3.34, 22.5], [-3.55, 0.0, 22.5], [-1.14, 4.92, 24.15], [-1.1, 1.62, 24.16], [-4.72, 3.35, 24.18], [-2.29, 6.63, 24.11], [-3.75, 0.05, 25.56], [-3.73, 3.28, 26.0], [-1.55, 1.55, 27.36], [-1.4, 4.75, 27.38], [-5.12, 0.05, 27.08], [-2.7, 3.19, 27.76], [-3.47, 6.37, 28.41], [-12.04, 0.01, 6.67], [-10.34, 1.83, 7.61], [-10.32, 4.88, 7.6], [-14.09, 0.02, 7.34], [-11.66, 3.36, 7.42], [-12.84, 3.36, 9.08], [-13.18, 0.01, 9.25], [-10.59, 5.02, 10.79], [-10.59, 1.69, 10.78], [-14.1, 3.36, 10.73], [-11.81, 0.01, 10.81], [-13.0, 0.0, 12.47], [-13.0, 3.34, 12.47], [-10.64, 1.67, 14.14], [-10.64, 5.02, 14.14], [0.0, 0.0, 14.14], [-11.82, 3.34, 14.14], [-13.0, 3.34, 15.81], [-13.0, 0.0, 15.81], [-10.64, 5.02, 17.48], [-10.64, 1.67, 17.48], [0.0, 3.34, 17.48], [-11.82, 0.0, 17.48], [-13.0, 0.0, 19.15], [-13.0, 3.34, 19.15], [-10.64, 1.67, 20.82], [-10.64, 5.02, 20.82], [0.0, 0.0, 20.82], [-11.82, 3.34, 20.82], [-13.0, 3.34, 22.5], [-13.0, 0.0, 22.5], [-10.61, 5.08, 24.17], [-10.64, 1.75, 24.17], [-14.08, 3.28, 24.25], [-11.82, 0.06, 24.17], [-13.24, 6.58, 25.66], [-13.07, 3.44, 26.06], [-10.72, 2.08, 27.44], [-10.91, 5.29, 27.43], [-0.34, 6.54, 27.27], [-12.05, 3.62, 27.81], [-12.83, 0.58, 28.43], [-13.27, 1.37, 43.73], [-11.5, 0.2, 42.4], [-11.5, 2.36, 41.1], [-13.27, 1.08, 38.38], [-11.5, 6.6, 37.06], [-11.5, 2.09, 35.73], [-13.26, 0.79, 33.09], [-11.51, 6.28, 31.78], [-11.55, 1.72, 30.43], [-2.63, 1.37, 43.73], [-0.86, 0.2, 42.4], [-0.86, 2.36, 41.1], [-2.63, 1.08, 38.38], [-0.86, 6.6, 37.06], [-0.86, 2.09, 35.73], [-2.64, 0.81, 33.05], [-0.84, 6.31, 31.77], [-0.84, 1.76, 30.4], [-0.86, 4.71, 43.73], [-13.27, 3.54, 42.4], [-13.27, 5.71, 41.1], [-0.86, 4.42, 38.38], [-13.27, 3.26, 37.06], [-13.27, 5.44, 35.73], [-0.86, 4.12, 33.06], [-13.28, 2.94, 31.75], [-13.28, 5.13, 30.42], [-6.18, 1.37, 43.73], [-4.4, 0.2, 42.4], [-4.4, 2.36, 41.1], [-6.18, 1.08, 38.38], [-4.41, 6.6, 37.06], [-4.41, 2.09, 35.73], [-6.18, 0.8, 33.01], [-4.4, 6.32, 31.72], [-4.38, 1.78, 30.35], [-4.4, 4.71, 43.73], [-2.63, 3.54, 42.4], [-2.63, 5.71, 41.1], [-4.41, 4.42, 38.38], [-2.63, 3.26, 37.06], [-2.63, 5.44, 35.73], [-4.42, 4.13, 33.01], [-2.63, 2.94, 31.71], [-2.58, 5.15, 30.44], [-9.72, 1.37, 43.73], [-7.95, 0.2, 42.4], [-7.95, 2.36, 41.1], [-9.73, 1.08, 38.38], [-7.95, 6.6, 37.06], [-7.95, 2.09, 35.73], [-9.71, 0.78, 33.05], [-7.96, 6.3, 31.72], [-7.96, 1.79, 30.37], [-7.95, 4.71, 43.73], [-6.18, 3.54, 42.4], [-6.18, 5.71, 41.1], [-7.95, 4.42, 38.38], [-6.18, 3.26, 37.06], [-6.18, 5.44, 35.73], [-7.95, 4.12, 33.01], [-6.18, 2.95, 31.68], [-6.15, 5.14, 30.36], [-11.5, 4.71, 43.73], [-9.72, 3.54, 42.4], [-9.72, 5.71, 41.1], [-11.5, 4.42, 38.38], [-9.72, 3.26, 37.06], [-9.72, 5.44, 35.73], [-11.5, 4.11, 33.07], [-9.73, 2.94, 31.72], [-9.77, 5.1, 30.41]], "relaxed_positions_A": [[-7.31, 0.01, 6.67], [-5.61, 1.83, 7.61], [-5.6, 4.88, 7.6], [-9.36, 0.02, 7.34], [-6.93, 3.36, 7.42], [-8.11, 3.36, 9.08], [-8.45, 0.01, 9.25], [-5.87, 5.02, 10.79], [-5.86, 1.69, 10.78], [-9.37, 3.36, 10.73], [-7.08, 0.01, 10.81], [-8.28, 0.0, 12.47], [-8.28, 3.34, 12.47], [-5.91, 1.67, 14.14], [-5.91, 5.02, 14.14], [-9.46, 0.0, 14.14], [-7.09, 3.34, 14.14], [-8.28, 3.34, 15.81], [-8.28, 0.0, 15.81], [-5.91, 5.02, 17.48], [-5.91, 1.67, 17.48], [-9.46, 3.34, 17.48], [-7.09, 0.0, 17.48], [-8.28, 0.0, 19.15], [-8.28, 3.34, 19.15], [-5.91, 1.67, 20.82], [-5.91, 5.02, 20.82], [-9.46, 0.0, 20.82], [-7.09, 3.34, 20.82], [-8.28, 3.34, 22.5], [-8.28, 0.0, 22.5], [-5.94, 5.01, 24.12], [-5.94, 1.69, 24.11], [-9.41, 3.41, 24.21], [-7.12, 0.01, 24.18], [-8.5, 0.15, 25.71], [-8.44, 3.42, 26.04], [-6.25, 1.77, 27.34], [-6.11, 4.9, 27.14], [-9.69, 0.3, 27.39], [-7.41, 3.42, 27.81], [-7.91, 6.36, 28.55], [-2.58, 0.01, 6.67], [-0.88, 1.83, 7.61], [-0.87, 4.88, 7.6], [-4.64, 0.02, 7.34], [-2.2, 3.36, 7.42], [-3.38, 3.36, 9.08], [-3.72, 0.01, 9.25], [-1.14, 5.02, 10.79], [-1.14, 1.69, 10.78], [-4.64, 3.36, 10.73], [-2.35, 0.01, 10.81], [-3.55, 0.0, 12.47], [-3.55, 3.34, 12.47], [-1.18, 1.67, 14.14], [-1.18, 5.02, 14.14], [-4.73, 0.0, 14.14], [-2.36, 3.34, 14.14], [-3.55, 3.34, 15.81], [-3.55, 0.0, 15.81], [-1.18, 5.02, 17.48], [-1.18, 1.67, 17.48], [-4.73, 3.34, 17.48], [-2.36, 0.0, 17.48], [-3.55, 0.0, 19.15], [-3.55, 3.34, 19.15], [-1.18, 1.67, 20.82], [-1.18, 5.02, 20.82], [-4.73, 0.0, 20.82], [-2.36, 3.34, 20.82], [-3.55, 3.34, 22.5], [-3.55, 0.0, 22.5], [-1.13, 4.92, 24.14], [-1.1, 1.63, 24.15], [-4.72, 3.35, 24.18], [-2.28, 6.63, 24.1], [-3.76, 0.06, 25.53], [-3.72, 3.29, 26.0], [-1.55, 1.55, 27.31], [-1.38, 4.74, 27.34], [-5.12, 0.06, 27.08], [-2.68, 3.2, 27.75], [-3.43, 6.37, 28.36], [-12.04, 0.01, 6.67], [-10.34, 1.83, 7.61], [-10.32, 4.88, 7.6], [-14.09, 0.02, 7.34], [-11.66, 3.36, 7.42], [-12.84, 3.36, 9.08], [-13.18, 0.01, 9.25], [-10.59, 5.02, 10.79], [-10.59, 1.69, 10.78], [-14.1, 3.36, 10.73], [-11.81, 0.01, 10.81], [-13.0, 0.0, 12.47], [-13.0, 3.34, 12.47], [-10.64, 1.67, 14.14], [-10.64, 5.02, 14.14], [0.0, 0.0, 14.14], [-11.82, 3.34, 14.14], [-13.0, 3.34, 15.81], [-13.0, 0.0, 15.81], [-10.64, 5.02, 17.48], [-10.64, 1.67, 17.48], [0.0, 3.34, 17.48], [-11.82, 0.0, 17.48], [-13.0, 0.0, 19.15], [-13.0, 3.34, 19.15], [-10.64, 1.67, 20.82], [-10.64, 5.02, 20.82], [0.0, 0.0, 20.82], [-11.82, 3.34, 20.82], [-13.0, 3.34, 22.5], [-13.0, 0.0, 22.5], [-10.61, 5.08, 24.16], [-10.65, 1.76, 24.17], [-14.07, 3.28, 24.26], [-11.81, 0.06, 24.16], [-13.24, 6.6, 25.65], [-13.08, 3.45, 26.08], [-10.74, 2.09, 27.39], [-10.93, 5.31, 27.43], [-0.33, 6.54, 27.27], [-12.05, 3.64, 27.83], [-12.85, 0.62, 28.42], [-13.27, 1.33, 43.74], [-11.5, 0.16, 42.41], [-11.5, 2.33, 41.11], [-13.27, 1.04, 38.39], [-11.5, 6.57, 37.07], [-11.5, 2.06, 35.74], [-13.26, 0.76, 33.07], [-11.5, 6.27, 31.75], [-11.55, 1.72, 30.4], [-2.63, 1.33, 43.74], [-0.86, 0.16, 42.41], [-0.86, 2.33, 41.11], [-2.63, 1.04, 38.39], [-0.86, 6.57, 37.07], [-0.86, 2.06, 35.74], [-2.63, 0.79, 33.05], [-0.84, 6.29, 31.76], [-0.83, 1.75, 30.39], [-0.86, 4.68, 43.74], [-13.27, 3.51, 42.41], [-13.27, 5.67, 41.11], [-0.86, 4.39, 38.39], [-13.27, 3.22, 37.07], [-13.27, 5.4, 35.74], [-0.87, 4.11, 33.04], [-13.27, 2.93, 31.75], [-13.28, 5.13, 30.39], [-6.18, 1.33, 43.74], [-4.4, 0.16, 42.41], [-4.4, 2.33, 41.11], [-6.18, 1.04, 38.39], [-4.41, 6.57, 37.07], [-4.41, 2.06, 35.74], [-6.19, 0.79, 33.01], [-4.4, 6.31, 31.74], [-4.38, 1.77, 30.35], [-4.4, 4.68, 43.74], [-2.63, 3.51, 42.41], [-2.63, 5.67, 41.11], [-4.41, 4.39, 38.39], [-2.63, 3.22, 37.07], [-2.63, 5.4, 35.74], [-4.41, 4.11, 33.01], [-2.63, 2.93, 31.71], [-2.61, 5.15, 30.43], [-9.72, 1.33, 43.74], [-7.95, 0.16, 42.41], [-7.95, 2.33, 41.11], [-9.73, 1.04, 38.39], [-7.95, 6.57, 37.07], [-7.95, 2.06, 35.74], [-9.71, 0.77, 33.02], [-7.95, 6.29, 31.71], [-7.95, 1.79, 30.35], [-7.95, 4.68, 43.74], [-6.18, 3.51, 42.41], [-6.18, 5.67, 41.11], [-7.95, 4.39, 38.39], [-6.18, 3.22, 37.07], [-6.18, 5.4, 35.74], [-7.95, 4.11, 32.99], [-6.17, 2.94, 31.68], [-6.15, 5.14, 30.35], [-11.5, 4.68, 43.74], [-9.72, 3.51, 42.41], [-9.72, 5.67, 41.11], [-11.5, 4.39, 38.39], [-9.73, 3.22, 37.07], [-9.73, 5.4, 35.74], [-11.48, 4.09, 33.05], [-9.72, 2.93, 31.7], [-9.75, 5.1, 30.37]], "largest_force_eV_per_A": 0.029}, "notes_on_the_results": {"warnings": ["The Fermi level has reached r²SCAN's own valence band, whose carriers hold it back, so the barriers are less sure. The edges are read just behind the relaxed atoms."]}, "run_times": ["structure search with the learned potential PET-MAD and D3 (198 atoms): 457 s on 16 vCPUs (AMD EPYC).", "r²SCAN+rVV10 potentials and edges of a bulk crystal in our DFT code (6 atoms): 4 s on 16 vCPUs (AMD EPYC).", "HSE06 band edges of a bulk crystal in our DFT code (6 atoms): 6 s on 16 vCPUs (AMD EPYC).", "r²SCAN+rVV10 relaxation of a slab in our DFT code, 3 runs (72 to 198 atoms): 34 to 871 s each on 16 vCPUs (AMD EPYC).", "r²SCAN+rVV10 single point of a slab in our DFT code (198 atoms): 244 s on 60 vCPUs (AMD EPYC).", "r²SCAN+rVV10 single point of a slab in our DFT code, 2 runs (72 to 126 atoms): 45 to 277 s each on 16 vCPUs (AMD EPYC, Intel Xeon)."]}